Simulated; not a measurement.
{"material": "F-43m CdS(110) on P4mm BaTiO₃(100)", "family": "junctions of semiconductors and insulators", "design": {"substrate": "BaTiO3", "film": "CdS F-43m", "fit": 1}, "method": "One abrupt interface between two stoichiometric slabs in vacuum, at 0 K, with the film strained to the substrate. Indices are on the axes of each space group's standard setting. Each crystal was relaxed beforehand in r²SCAN+rVV10 in VASP. The learned potential PET-MAD ranked its faces and endings, and with D3 chose the arrangement, and but for magnetic metals and some other magnets set the film's thinning and inner displacements and each slab's far face, which DFT holds as they are. r²SCAN+rVV10 in our DFT code (PAW, 480 eV, dipole correction) relaxed up to 6 Å on each side of the interface, and the same atoms of each slab alone, for up to three pairs of endings. The values are those of the pair with the highest work of separation less the cost of its two cuts, which is the potential's less what the bare slabs gain in DFT. Band edges are those of the unstrained bulk crystals in HSE06, plus any spin–orbit shift from r²SCAN in VASP, lined up by the atoms' potentials in each slab's middle, and followed to the interface along any field there.", "check_against_measurements": {"summary": "The valence offsets were compared with published measurements on 103 pairs, whatever face was measured, and the conduction offsets on 40, many of them derived from measured gaps. They were 0.91 and 0.93 eV off (root mean square). Half of the valence offsets were within 0.38 eV, but 19 missed by over 1 eV, and the worst by 3.9 eV. Sorted afterwards, those with a face that is said to be made neutral by a partly filled plane, or with a warning of a field, did no better than predicting no change, and those with a gap of over 6 eV were about 1.2 eV off. The work and the dipole are unchecked. About a fifth of the library was added after this comparison: most of its magnets, ordered alloys and semimetals, every crystal of over 24 atoms, and those with Pr, Nd or a noble gas.", "properties": {"valence offset": {"bar": "missed, with a mean error in a change of 0.92 eV, against a bar of 0.35 and 1.76 for predicting no change", "least_change_taken_as_resolved": "0.95 eV"}, "conduction offset": {"bar": "missed, with a mean error in a change of 0.70 eV, against a bar of 0.35 and 1.42 for predicting no change", "least_change_taken_as_resolved": "0.95 eV"}}}, "known_limit": "Our DFT code often warns that a k-mesh, which is shifted off Γ, lacks the crystal's symmetry. For 107 bulk crystals with that warning, the HSE06 gaps were within 0.1 eV of VASP's. Its effect on the slabs is untested.", "warnings": ["Nothing tests how far the two crystals would react in time, or whether this interface could be grown. Other faces, endings or oxygen contents can give very different values."], "substrate": {"formula": "BaTiO3", "space_group": "P4mm", "lattice_lengths_A": [3.976, 3.976, 4.038], "face": "(100)", "cells_in_the_ending": 1, "outer_planes_before_relaxing": "TiO₂, BaO at 2.0 Å", "on_the_relaxed_bare_face": "each element's outermost atom lies at a depth of 0.0 Å for O, 0.1 Å for Ti and 1.9 Å for Ba", "hse06_gap_eV": 3.28, "r2scan_rvv10_gap_without_spin_orbit_coupling_eV": 2.21, "spin_orbit_coupling_included": true, "bare_ionisation_energy_eV": 7.45, "bare_electron_affinity_eV": 4.17}, "film": {"formula": "CdS", "space_group": "F-43m", "lattice_lengths_A": [5.862, 5.862, 5.862], "face": "(110)", "cells_in_the_ending": 1, "outer_planes_before_relaxing": "CdS, CdS at 2.1 Å", "on_the_relaxed_bare_face": "each element's outermost atom lies at a depth of 0.0 Å for S and 0.7 Å for Cd", "note": "The lattice lengths are the unstrained crystal's, and the bare levels the strained film's.", "hse06_gap_eV": 2.11, "r2scan_rvv10_gap_without_spin_orbit_coupling_eV": 1.5, "spin_orbit_coupling_included": true, "bare_ionisation_energy_eV": 6.71, "bare_electron_affinity_eV": 4.6}, "fit": "2 cells of CdS(110) on 3 of BaTiO₃(100), with [1-10] along [001], in 48.2 Å² and 119 atoms; the film is strained by +1.7% and −2.6% in the plane and +0.1% along its normal", "values": {"valence_offset_eV": 1.56, "conduction_offset_eV": 0.39, "work_of_separation_J_per_m2": 0.8, "shortest_distance_across_A": 2.38, "interface_dipole_eV": 0.81, "alignment": "staggered (type II), with the lower conduction edge in BaTiO₃ and the higher valence edge in CdS"}, "standard_errors": {}, "definitions": {"valence_offset_eV": "The film's valence edge less the substrate's.", "conduction_offset_eV": "The film's conduction edge less the substrate's.", "work_of_separation_J_per_m2": "The energy to part the interface into two relaxed slabs, with the film still strained.", "shortest_distance_across_A": "The shortest distance between an atom of the substrate and one of the film.", "interface_dipole_eV": "How far joining raises the film's levels against the substrate's, from where a common vacuum level puts them."}, "search": ["the learned potential PET-MAD, with D3's dispersion, relaxed 32 placings of 2 pairs of endings, and has a work of separation of 0.82 J/m² for this one", "BaTiO₃ ends, before relaxing and in one cell of its face, in TiO₂, BaO at 2.0 Å", "CdS ends, before relaxing and in one cell of its face, in CdS, CdS at 2.1 Å"], "other_endings": ["in the same DFT with BaTiO₃ ending in BaO, TiO₂ at 2.0 Å, which ranks 0.22 J/m² behind: valence offset −0.33 eV, conduction offset −1.50 eV, dipole +2.55 eV and work of separation 0.57 J/m², with a bare ionisation energy of 3.83 eV for BaTiO₃ and Cd–O nearest across (its joined cell's furthest atom, of Cd, moved 0.82 Å)"], "bonding": "shortest distance across 2.38 Å (Cd–O, the film's atom first); contacts within 1.17 times their covalent radii and 0.7 Å of both atoms' shortest: Cd–O 2.1 per nm² at 2.38 Å, S–Ti 4.2 per nm² at 2.41–2.56 Å", "structure": {"cell_A": [[0.0, 4.038, 0.0], [-11.928, 0.0, 0.0], [0.0, 0.0, 56.0]], "symbols": "Ba O Ti O O Ba O Ti O O Ba O Ti O O Ba O Ti O O Ba O Ti O O Ba O Ti O O Ba O Ti O O Ba O Ti O O Ba O Ti O O Ba O Ti O O Ba O Ti O O Ba O Ti O O Ba O Ti O O Ba O Ti O O Ba O Ti O O Cd S Cd S Cd S Cd S Cd S Cd S Cd S Cd S Cd S Cd S Cd S Cd S Cd S Cd S Cd S Cd S Cd S Cd S Cd S Cd S Cd S Cd S", "substrate_atoms": 75, "positions_from_the_learned_potential_A": [[-7.94, 0.02, 7.66], [-5.97, 1.97, 7.61], [-5.95, 2.07, 9.5], [-5.97, 3.97, 9.51], [-7.96, 1.98, 9.52], [-7.95, 0.01, 11.56], [-5.97, 1.97, 11.55], [-5.96, 2.09, 13.52], [-5.96, 3.95, 13.52], [-7.95, 1.97, 13.52], [-7.95, 0.01, 15.51], [-5.96, 1.97, 15.51], [-5.96, 2.09, 17.5], [-5.96, 3.95, 17.5], [-7.95, 1.97, 17.5], [-7.95, 0.01, 19.49], [-5.96, 1.97, 19.49], [-5.87, 2.09, 21.49], [-5.97, 3.94, 21.48], [-8.02, 1.97, 21.48], [-7.88, 0.0, 23.44], [-5.94, 1.96, 23.47], [-5.97, 2.11, 25.49], [-6.03, 3.9, 25.46], [-8.07, 1.95, 25.22], [-3.97, 0.02, 7.66], [-2.0, 1.97, 7.61], [-1.97, 2.07, 9.5], [-1.99, 3.97, 9.51], [-3.98, 1.98, 9.52], [-3.97, 0.01, 11.56], [-1.99, 1.97, 11.55], [-1.99, 2.09, 13.52], [-1.99, 3.95, 13.52], [-3.98, 1.97, 13.52], [-3.98, 0.01, 15.51], [-1.99, 1.97, 15.51], [-1.99, 2.09, 17.5], [-1.99, 3.95, 17.5], [-3.98, 1.97, 17.5], [-3.98, 0.01, 19.49], [-1.99, 1.97, 19.49], [-1.95, 2.1, 21.5], [-2.0, 3.94, 21.49], [-4.0, 1.96, 21.48], [-3.95, 0.02, 23.57], [-2.02, 1.96, 23.47], [-1.75, 2.1, 25.5], [-2.01, 3.93, 25.43], [-4.15, 1.9, 25.75], [-11.92, 0.02, 7.66], [-9.95, 1.97, 7.61], [-9.92, 2.07, 9.5], [-9.94, 3.97, 9.51], [-0.01, 1.98, 9.52], [-11.92, 0.01, 11.56], [-9.94, 1.97, 11.55], [-9.94, 2.09, 13.52], [-9.94, 3.95, 13.52], [0.0, 1.97, 13.52], [0.0, 0.01, 15.51], [-9.94, 1.97, 15.51], [-9.94, 2.09, 17.5], [-9.94, 3.95, 17.5], [0.0, 1.97, 17.5], [0.0, 0.01, 19.49], [-9.94, 1.97, 19.49], [-9.89, 2.1, 21.4], [-9.96, 3.95, 21.47], [-0.04, 1.97, 21.47], [-0.02, 0.02, 23.46], [-10.02, 1.99, 23.44], [-9.86, 2.06, 25.25], [-9.88, 3.95, 25.61], [-11.91, 1.98, 25.4], [-2.51, 3.96, 47.71], [-1.3, 1.94, 48.39], [-11.87, 1.94, 46.29], [-10.35, 3.96, 46.1], [-2.9, 3.95, 44.04], [-1.37, 1.93, 44.14], [-11.89, 1.91, 42.03], [-10.37, 3.93, 42.03], [-2.95, 3.93, 39.96], [-1.42, 1.91, 39.96], [-11.89, 1.91, 37.89], [-10.37, 3.93, 37.88], [-2.95, 3.93, 35.81], [-1.42, 1.91, 35.81], [-11.89, 1.91, 33.74], [-10.37, 3.93, 33.74], [-2.85, 3.95, 31.67], [-1.34, 1.93, 31.64], [-11.91, 1.94, 29.45], [-10.36, 3.96, 29.37], [-3.49, 4.03, 27.39], [-1.95, 1.98, 27.91], [-8.47, 3.96, 47.71], [-7.26, 1.94, 48.39], [-5.9, 1.94, 46.29], [-4.39, 3.96, 46.1], [-8.86, 3.95, 44.04], [-7.34, 1.93, 44.14], [-5.93, 1.91, 42.03], [-4.4, 3.93, 42.03], [-8.91, 3.93, 39.96], [-7.38, 1.91, 39.96], [-5.93, 1.91, 37.89], [-4.4, 3.93, 37.88], [-8.91, 3.93, 35.81], [-7.38, 1.91, 35.81], [-5.93, 1.91, 33.74], [-4.4, 3.93, 33.74], [-9.07, 3.95, 31.56], [-7.57, 1.93, 31.82], [-5.9, 1.96, 29.99], [-4.47, 3.97, 29.74], [-8.54, 3.98, 27.56], [-7.08, 1.95, 27.8]], "relaxed_positions_A": [[-7.94, 0.02, 7.66], [-5.97, 1.97, 7.61], [-5.95, 2.07, 9.5], [-5.97, 3.97, 9.51], [-7.96, 1.98, 9.52], [-7.95, 0.01, 11.56], [-5.97, 1.97, 11.55], [-5.96, 2.09, 13.52], [-5.96, 3.95, 13.52], [-7.95, 1.97, 13.52], [-7.95, 0.01, 15.51], [-5.96, 1.97, 15.51], [-5.96, 2.09, 17.5], [-5.96, 3.95, 17.5], [-7.95, 1.97, 17.5], [-7.95, 0.01, 19.49], [-5.96, 1.97, 19.49], [-5.88, 2.09, 21.5], [-5.97, 3.94, 21.48], [-8.01, 1.97, 21.48], [-7.89, -0.0, 23.45], [-5.94, 1.96, 23.47], [-5.95, 2.11, 25.48], [-6.01, 3.9, 25.46], [-8.07, 1.94, 25.22], [-3.97, 0.02, 7.66], [-2.0, 1.97, 7.61], [-1.97, 2.07, 9.5], [-1.99, 3.97, 9.51], [-3.98, 1.98, 9.52], [-3.97, 0.01, 11.56], [-1.99, 1.97, 11.55], [-1.99, 2.09, 13.52], [-1.99, 3.95, 13.52], [-3.98, 1.97, 13.52], [-3.98, 0.01, 15.51], [-1.99, 1.97, 15.51], [-1.99, 2.09, 17.5], [-1.99, 3.95, 17.5], [-3.98, 1.97, 17.5], [-3.98, 0.01, 19.49], [-1.99, 1.97, 19.49], [-1.95, 2.09, 21.5], [-2.0, 3.94, 21.49], [-4.0, 1.96, 21.48], [-3.95, 0.01, 23.57], [-2.02, 1.96, 23.47], [-1.77, 2.1, 25.5], [-2.01, 3.93, 25.42], [-4.12, 1.91, 25.72], [-11.92, 0.02, 7.66], [-9.95, 1.97, 7.61], [-9.92, 2.07, 9.5], [-9.94, 3.97, 9.51], [-0.01, 1.98, 9.52], [-11.92, 0.01, 11.56], [-9.94, 1.97, 11.55], [-9.94, 2.09, 13.52], [-9.94, 3.95, 13.52], [0.0, 1.97, 13.52], [0.0, 0.01, 15.51], [-9.94, 1.97, 15.51], [-9.94, 2.09, 17.5], [-9.94, 3.95, 17.5], [0.0, 1.97, 17.5], [0.0, 0.01, 19.49], [-9.94, 1.97, 19.49], [-9.89, 2.1, 21.41], [-9.96, 3.95, 21.47], [-0.03, 1.97, 21.47], [-0.02, 0.01, 23.47], [-10.02, 2.0, 23.44], [-9.87, 2.07, 25.25], [-9.87, 3.94, 25.62], [-11.91, 1.98, 25.38], [-2.5, 3.99, 47.75], [-1.29, 1.97, 48.43], [-11.86, 1.97, 46.33], [-10.34, 3.98, 46.14], [-2.89, 3.97, 44.08], [-1.37, 1.95, 44.18], [-11.88, 1.94, 42.07], [-10.36, 3.96, 42.07], [-2.94, 3.96, 40.0], [-1.41, 1.94, 40.0], [-11.88, 1.94, 37.92], [-10.36, 3.96, 37.92], [-2.94, 3.96, 35.85], [-1.41, 1.94, 35.85], [-11.88, 1.94, 33.78], [-10.36, 3.96, 33.77], [-2.84, 3.96, 31.73], [-1.32, 1.94, 31.66], [-11.89, 1.94, 29.48], [-10.33, 3.96, 29.39], [-3.47, 4.03, 27.42], [-1.92, 1.97, 27.9], [-8.46, 3.99, 47.75], [-7.26, 1.97, 48.43], [-5.9, 1.97, 46.33], [-4.38, 3.98, 46.14], [-8.85, 3.97, 44.08], [-7.33, 1.95, 44.18], [-5.92, 1.94, 42.07], [-4.39, 3.96, 42.07], [-8.9, 3.96, 40.0], [-7.38, 1.94, 40.0], [-5.92, 1.94, 37.92], [-4.39, 3.96, 37.92], [-8.9, 3.96, 35.85], [-7.38, 1.94, 35.85], [-5.92, 1.94, 33.78], [-4.39, 3.96, 33.77], [-9.06, 3.96, 31.61], [-7.55, 1.94, 31.84], [-5.88, 1.96, 30.02], [-4.45, 3.98, 29.78], [-8.51, 3.97, 27.56], [-7.03, 1.95, 27.8]], "largest_force_eV_per_A": 0.021}, "run_times": ["structure search with the learned potential PET-MAD and D3 (119 atoms): 333 s on 16 vCPUs (AMD EPYC).", "r²SCAN+rVV10 potentials and edges of a bulk crystal in our DFT code, 2 runs (2 to 5 atoms): 7 to 13 s each on 16 vCPUs (Intel Xeon).", "HSE06 band edges of a bulk crystal in our DFT code, 2 runs (2 to 5 atoms): 7 to 14 s each on 16 vCPUs (Intel Xeon).", "r²SCAN+rVV10 relaxation of a slab in our DFT code, 5 runs (44 to 119 atoms): 19 to 599 s each on 16 vCPUs (AMD EPYC).", "r²SCAN+rVV10 single point of a slab in our DFT code, 5 runs (44 to 119 atoms): 28 to 186 s each on 16 vCPUs (AMD EPYC, Intel Xeon)."]}